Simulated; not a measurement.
{"formula": "Fr3PdF7", "space_group": "P4/mbm", "property": "Bader charges", "method": {"name": "r²SCAN, with Bader's analysis of the density", "program": "our DFT code", "known_error": "In our tests on over 100 crystals, our DFT code's and VASP's mean charges of an element differed by 0.01 e in the median, and by about 0.3 e at most, in perchlorates, where our DFT code's match a calculation with all the electrons."}, "notes": ["Sites are numbered by element in the order of the structure's list, and are given only where an element's atoms differ by 0.05 e or more.", "A Bader charge is not an oxidation state: in a salt it's usually smaller, and in an alloy it also counts how the atoms share the space.", "Our own script averages the atoms' charges, and gives any maximum of the density on a bond between two like atoms of a non-metal or metalloid to those atoms.", "The values leave out spin–orbit coupling.", "The remaining notes are on the crystal's structure and ground state.", "Nearly all the compounds of Fr from which the hull is built are copies of like elements' compounds, so a missing competing phase is likelier than usual.", "In our tests on compounds of Rh, Ir, Pd, Pt or Au with oxygen or a halogen, the gap in r²SCAN was typically 30 to 50% narrower than HSE06's, which may itself be too wide."], "structure": {"cell": {"a": 8.568, "c": 6.445}, "sites": [["Fr", "2a", 0, 0, 0], ["Fr", "4h", 0.1911, 0.6911, 0.5], ["Pd", "2d", 0, 0.5, 0], ["F", "2b", 0, 0, 0.5], ["F", "4g", 0.1583, 0.6583, 0], ["F", "8k", 0.3888, 0.8888, 0.2121]], "relaxed_in": "r²SCAN", "starting_structure": "a guess, made by putting other elements into another crystal's structure, with its cell estimated from like compounds, by learned potentials and a fit to DFT's volumes"}, "values": {"mean_charges_e": {"Fr": 0.95, "Pd": 1.87, "F": -0.67}, "charges_of_unlike_sites_e": {"F1": -0.9, "F2": -0.63, "F3": -0.64}, "mean_basin_volumes_Å3": {"Fr": 38.8, "Pd": 10.3, "F": 15.7}}, "ground_state": {"method": "r²SCAN", "program": "our DFT code", "energy_above_hull_meV_per_atom": 0, "magnetic_order": "none"}, "run_times": {"this_property": ["Our DFT code, r²SCAN single point with Bader charges (22 atoms, 72 k-points): 48 s on 4 vCPUs (Intel Xeon)."]}}